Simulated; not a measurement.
{"formula": "Rb4VTe4", "space_group": "P4_2/nmc", "property": "effective masses", "method": {"name": "r²SCAN+rVV10 without spin–orbit coupling or phonons, as the bare bands' conductivity masses, averaged over each edge's carriers at 300 K", "program": "The DFT code and BoltzTraP2 26.3.1"}, "notes": ["A carrier's mass is the harmonic mean over directions.", "The distance to the next band is the least at one k-point, among the states within 0.1 eV of the edge.", "A density-of-states mass is that of one band with both spins which would hold as many carriers.", "Spin–orbit coupling on its heavy atoms can change the masses markedly.", "Spin–orbit coupling splits a degenerate valence top, and can make the holes' density-of-states mass lighter.", "The moments are held in their order, which a real crystal may have lost at 300 K. Another order, even of nearly the same energy, can halve or double a heavy mass.", "The remaining notes are on the crystal's structure and ground state.", "Without a U, the gap in r²SCAN+rVV10 of a compound with moments on an open d shell can be several times too narrow.", "r²SCAN+rVV10 can choose the wrong magnetic order, or give one to a crystal that really has none."], "caution": "Some of these results are doubtful; see the notes after them.", "values": {"electron_mass_mₑ": 5.2, "electron_masses_by_direction_mₑ": {"in the ab plane": 4.6, "along c": 6.9}, "electron_density_of_states_mass_mₑ": 3.3, "effective_density_of_conduction_states_at_300_K_per_cm3": 1.5e+20, "conduction_bottom_at": "Γ", "distance_to_the_next_conduction_band_of_its_spin_eV": 0.0, "distance_to_the_conduction_bottom_of_the_other_spin_eV": 1.0, "hole_mass_mₑ": 9.2, "hole_masses_by_direction_mₑ": {"in the ab plane": 9.8, "along c": 8.2}, "hole_density_of_states_mass_mₑ": 8.5, "effective_density_of_valence_states_at_300_K_per_cm3": 6.3e+20, "valence_top_at": "A", "distance_to_the_next_valence_band_of_its_spin_eV": 0.0, "distance_to_the_valence_top_of_the_other_spin_eV": 0.64}, "structure": {"origin_choice": 2, "cell": {"a": 10.138, "c": 7.54}, "sites": [["Rb", "8g", 0.25, 0.0252, 0.5842], ["V", "2a", 0.75, 0.25, 0.75], ["Te", "8g", 0.25, 0.5362, 0.0669]], "relaxed_in": "r²SCAN+rVV10", "starting_structure": "a guess, made by putting other elements into another crystal's structure, and relaxing or resizing it with learned potentials"}, "ground_state": {"method": "r²SCAN+rVV10", "program": "dft", "energy_above_hull_meV_per_atom": 2, "magnetic_order": "ferromagnetic", "kind_of_order_is_decided_in_this_method": false}, "notes_on_the_results": {"notes": ["The valence band comes within 0.02 eV of its top at Γ too.", "Two bands of one spin meet at the valence top, to within 5 meV.", "The gap of these bands, 0.34 eV, is well under HSE06's, 1.55, but HSE06 can overstate the gaps of such compounds, so either may be the nearer.", "The real crystal may be a metal, without these band edges.", "The remaining notes are on the crystal's structure and ground state.", "The magnetic order is undecided, since the lowest states are too close to rank with confidence. The spins lie 7.5 Å or more apart and hardly couple, so they would be paramagnetic at all but the lowest temperatures.", "The gap depends on the order: in r²SCAN+rVV10 and on the same k-points, another state, with opposed spins and no net moment, has a gap that is 0.06 eV wider."], "on_the_method": {"known_error": "We have no test on magnets or on bands as narrow as its electrons' and holes', whose masses depend strongly on the functional, and whose real carriers often hop as small polarons."}}, "run_times": {"this_property": ["r²SCAN+rVV10 single point with band energies, 7 runs (18 atoms, 48 k-points, spin-polarised): from 23 s (bands at 10 k-points) to 4.0 min (bands at 320 k-points) on 16 vCPUs, summing to 11 min.", "BoltzTraP2, band interpolation and Boltzmann transport (18 atoms, 4 bands, 161 irreducible k-points): 3 s on 4 vCPUs (AMD EPYC).", "Together these used 3.0 vCPU-hours."]}}